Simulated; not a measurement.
{"series": "Adsorption of the hydrides of group 15 on W(110), with half a layer of O in threefold hollows (2×1)", "what_changes": "the element", "about": "These values are gathered from the members' own records, and the series may have further members that aren't given here. A pair of members is compared in the methods that have both. The methods disagree on it if two put it in opposite orders, each by more than any stated margin, and it's otherwise too close to tell if one is within that margin. Signs are counted likewise. A percentage is null where the mean size is within the margin. Agreement between methods doesn't show that they're right.", "quantities": [{"quantity": "adsorption energy, in eV", "methods_and_checks": ["Plane-wave PAW DFT, with one adsorbate in a periodic slab's cell. A learned potential proposed the poses, r²SCAN+rVV10 relaxed the best, and the other functionals took its lowest structure, which they relaxed again on metals and left as it was elsewhere, so another form may be lower in them. Each value is for the lowest structure found in which the adsorbate stays whole, counted from the clean slab and the free adsorbate, and is negative for binding. A member that reacted in every start, or in effect in its lowest structure, is missing. Reactions weren't searched for and no barrier was calculated, so a member with no remark on a lower product may be only metastable too. Members can also differ in their cell, as each one's coverage shows, and unlike surfaces in their slab's thickness and in how fully they're ended."], "members": [{"member": "NH3", "note": "0.9 per nm²; N bonded to the surface's W at 2.29 Å; its class is unchecked against measurements", "r²SCAN+rVV10": -1.2, "rev-vdW-DF2": -1.1, "vdW-DF2": -0.87, "RPBE": -0.57}, {"member": "PH3", "note": "0.9 per nm²; P bonded to the surface's W at 2.49 Å; the search also met a lower product of a reaction, at -2.00 eV in r²SCAN+rVV10; its class is unchecked against measurements", "r²SCAN+rVV10": -1.22, "rev-vdW-DF2": -1.11, "vdW-DF2": -0.7, "RPBE": -0.52}, {"member": "AsH3", "note": "0.9 per nm²; As bonded to the surface's W at 2.62 Å; the search also met a lower product of a reaction, at -1.79 eV in r²SCAN+rVV10; its class is unchecked against measurements", "r²SCAN+rVV10": -0.92, "rev-vdW-DF2": -0.79, "vdW-DF2": -0.41, "RPBE": -0.22}], "agreement": {"margin": 0.05, "all methods": {"on_each_member's_sign": {"agree": 3, "disagree": 0}, "on_each_pair's_order": {"agree": 2, "disagree": 0, "too_close_to_tell": 1}}, "rev-vdW-DF2 against r²SCAN+rVV10": {"on_each_member's_sign": {"agree": 3, "disagree": 0}, "on_each_pair's_order": {"agree": 2, "disagree": 0, "too_close_to_tell": 1}, "mean_difference": 0.113, "mean_absolute_difference_as_percent_of_the_mean_size": 10.2, "mean_absolute_difference_in_changes_between_members_as_percent_of_their_mean_size": 10.0}, "vdW-DF2 against r²SCAN+rVV10": {"on_each_member's_sign": {"agree": 3, "disagree": 0}, "on_each_pair's_order": {"agree": 2, "disagree": 0, "too_close_to_tell": 1}, "mean_difference": 0.453, "mean_absolute_difference_as_percent_of_the_mean_size": 40.7, "mean_absolute_difference_in_changes_between_members_as_percent_of_their_mean_size": 63.3}, "RPBE against r²SCAN+rVV10": {"on_each_member's_sign": {"agree": 3, "disagree": 0}, "on_each_pair's_order": {"agree": 2, "disagree": 0, "too_close_to_tell": 1}, "mean_difference": 0.677, "mean_absolute_difference_as_percent_of_the_mean_size": 60.8, "mean_absolute_difference_in_changes_between_members_as_percent_of_their_mean_size": 23.3}}}]}